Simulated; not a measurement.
{"formula": "DySnF7", "space_group": "P2_1", "property": "effective masses", "method": {"name": "r²SCAN without spin–orbit coupling or phonons, as the bare bands' conductivity masses, averaged over each edge's carriers at 300 K", "program": "Our DFT code and BoltzTraP2 26.3.1"}, "notes": ["A carrier's mass is the harmonic mean over directions.", "The distance to the next band is the least at one k-point, among the states within 0.1 eV of the edge.", "Real 4f levels, which are left out, can lie within the gap, and then take the place of a band edge.", "Values are capped at 50 mₑ. A heavier mass is only rough, and the interpolation's noise can make it far too light.", "Coordinates of k are in the reciprocal axes of the conventional cell.", "The remaining notes are on the crystal's structure and ground state.", "Dy is calculated as trivalent, with its 4f electrons held in the core, so their moment and levels are left out. Its PAW file is pslibrary's, regenerated with an added f projector that was set by agreement with VASP.", "The gap in r²SCAN is usually too narrow, but the 4f levels that are left out, above all Pr's and Tb's, can really lie inside a wide gap, and make the real one narrower still.", "The ground state's values with spin–orbit coupling are our DFT code's without it, plus the changes that VASP finds in r²SCAN, since our DFT code can't add it with our PAW files that hold 4f electrons in the core."], "caution": "Some of these results are doubtful; see the notes after them.", "structure": {"cell": {"a": 5.954, "b": 5.659, "c": 8.113, "beta": 102.56}, "sites": [["Dy", "2a", 0.1568, 0, 0.1882], ["Sn", "2a", 0.3114, 0.0087, 0.7258], ["F", "2a", 0.0409, 0.6994, 0.0208], ["F", "2a", 0.0511, 0.7884, 0.707], ["F", "2a", 0.1097, 0.2899, 0.7092], ["F", "2a", 0.2646, 0.0016, 0.4792], ["F", "2a", 0.3683, 0.0091, 0.9737], ["F", "2a", 0.4329, 0.7312, 0.268], ["F", "2a", 0.4575, 0.2532, 0.2596]], "relaxed_in": "r²SCAN", "starting_structure": "a guess, made by putting other elements into another crystal's structure, and relaxing or resizing it with learned potentials"}, "values": {"electron_mass_mₑ": 0.79, "electron_masses_by_direction_mₑ": {"at 5° from [10−1]": 0.74, "along b": 0.76, "at 13° from [101]": 0.88}, "electron_density_of_states_mass_mₑ": 0.77, "effective_density_of_conduction_states_at_300_K_per_cm3": 1.7e+19, "conduction_bottom_at": "Γ", "distance_to_the_next_conduction_band_eV": 0.87, "hole_mass_mₑ": 19, "hole_masses_by_direction_mₑ": {"along b": 6.7, "at 6° from c": "over 50", "at 6° from the normal to the bc plane": "over 50"}, "hole_density_of_states_mass_mₑ": 18, "effective_density_of_valence_states_at_300_K_per_cm3": 1.9e+21, "valence_top_at": "zone-boundary point k = (0.5, 0, 0)", "distance_to_the_next_valence_band_eV": 0.0}, "ground_state": {"method": "r²SCAN", "program": "our DFT code", "energy_above_hull_meV_per_atom": 8, "magnetic_order_without_4f_moments": "none"}, "notes_on_the_results": {"notes": ["The valence band comes within 0.02 eV of its top at Γ too.", "Holes, whose edge lies at the zone-boundary point k = (0.5, 0, 0): 6.70 mₑ along b, 200 at 6° from c and 980 at 6° from the normal to the bc plane, with a harmonic mean of 19.3. Their band comes within 0.02 eV of that edge at Γ, where the gap counts as direct. Their density-of-states mass, with all bands and valleys, is 17.8 mₑ. At the edge's own wavevector, the next band lies 0.17 eV lower. Among the states within 0.1 eV of the edge, that vertical distance falls to zero.", "The remaining notes are on the crystal's structure and ground state.", "The crystal lies 8 meV per atom above another structure of this formula, one built by analogy with a form of YSnF₇, in space group P2_1/c."], "on_the_method": {"known_error": "We have no test on bands as narrow as its holes', whose masses depend strongly on the functional, and whose real carriers often hop as small polarons."}}, "run_times": {"this_property": ["Our DFT code, r²SCAN single point with band energies, 5 runs (18 atoms, 36 k-points): from 13 s (bands at 63 k-points) to 55 s (bands at 320 k-points) on 16 vCPUs (Intel Xeon), summing to 2.7 min.", "Our DFT code, r²SCAN single point with band energies (18 atoms, 36 k-points, bands at 1 k-point): 8 s on 4 vCPUs (AMD EPYC).", "BoltzTraP2, band interpolation and Boltzmann transport (18 atoms, 6 bands, 377 irreducible k-points): 8 s on 4 vCPUs (AMD EPYC).", "Together these used 44 vCPU-minutes."]}}